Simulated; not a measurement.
{"series": "added HX (3.7 per nm², or 3/2 for each (1×1) cell of the unreconstructed face), on α-cristobalite SiO₂(101) with 4.9 single silanols per nm²", "what_changes": "the halogen X", "about": "These values are gathered from the members' own records, and the series may have further members that aren't given here. A pair of members is compared in the methods that have both. The methods disagree on it if two put it in opposite orders, each by more than any stated margin, and it's otherwise too close to tell if one is within that margin. Signs are counted likewise. A percentage is null where the mean size is within the margin. Agreement between methods doesn't show that they're right.", "quantities": [{"quantity": "the mean energy of HX(g) → HX(surface, split or whole), in eV", "methods_and_checks": ["r²SCAN+rVV10, on the lowest structures that a search on learned potentials and DFT's relaxations found. A mean or a change counts from the starting surface. RPBE, rev-vdW-DF2 and HSE06 are single points on the r²SCAN+rVV10 structures and lattice, and of those only rev-vdW-DF2 has dispersion. The cell keeps the untreated lattice, so a modified layer can be strained. Energies have no zero-point, thermal or spin–orbit terms, and none is a barrier. These values haven't been checked against measurements."], "members": [{"member": "F", "note": "The added atoms lie on the surface, and break none of its back bonds. Still whole: 1 of the 6 HF. Formed, and still on the surface: 5 H₂O.", "r²SCAN+rVV10": -0.94, "RPBE": -0.65, "rev-vdW-DF2": -0.86, "HSE06": -0.81}, {"member": "Cl", "note": "The added atoms lie on the surface, and break none of its back bonds. Still whole: 2 of the 6 HCl. Formed, and still on the surface: 2 H₃O⁺.", "r²SCAN+rVV10": -0.54, "RPBE": -0.12, "rev-vdW-DF2": -0.49, "HSE06": -0.34}], "agreement": {"margin": 0.03, "all methods": {"on_each_member's_sign": {"agree": 2, "disagree": 0}, "on_each_pair's_order": {"agree": 1, "disagree": 0}}, "RPBE against r²SCAN+rVV10": {"on_each_member's_sign": {"agree": 2, "disagree": 0}, "on_each_pair's_order": {"agree": 1, "disagree": 0}, "mean_difference": 0.355, "mean_absolute_difference_as_percent_of_the_mean_size": 48.0, "mean_absolute_difference_in_changes_between_members_as_percent_of_their_mean_size": 32.5}, "rev-vdW-DF2 against r²SCAN+rVV10": {"on_each_member's_sign": {"agree": 2, "disagree": 0}, "on_each_pair's_order": {"agree": 1, "disagree": 0}, "mean_difference": 0.065, "mean_absolute_difference_as_percent_of_the_mean_size": 8.8, "mean_absolute_difference_in_changes_between_members_as_percent_of_their_mean_size": 7.5}, "HSE06 against r²SCAN+rVV10": {"on_each_member's_sign": {"agree": 2, "disagree": 0}, "on_each_pair's_order": {"agree": 1, "disagree": 0}, "mean_difference": 0.165, "mean_absolute_difference_as_percent_of_the_mean_size": 22.3, "mean_absolute_difference_in_changes_between_members_as_percent_of_their_mean_size": 17.5}}}, {"quantity": "the rise of the vacuum level over the slab's inside, in eV", "methods_and_checks": ["r²SCAN+rVV10, on the lowest structures that a search on learned potentials and DFT's relaxations found. A mean or a change counts from the starting surface. RPBE, rev-vdW-DF2 and HSE06 are single points on the r²SCAN+rVV10 structures and lattice, and of those only rev-vdW-DF2 has dispersion. The cell keeps the untreated lattice, so a modified layer can be strained. Energies have no zero-point, thermal or spin–orbit terms, and none is a barrier. These values haven't been checked against measurements."], "members": [{"member": "F", "r²SCAN+rVV10": 0.56, "RPBE": 0.55, "rev-vdW-DF2": 0.55, "HSE06": 0.59}, {"member": "Cl", "r²SCAN+rVV10": 1.03, "RPBE": 1.04, "rev-vdW-DF2": 1.0, "HSE06": 1.03}], "agreement": {"margin": 0.03, "all methods": {"on_each_member's_sign": {"agree": 2, "disagree": 0}, "on_each_pair's_order": {"agree": 1, "disagree": 0}}, "RPBE against r²SCAN+rVV10": {"on_each_member's_sign": {"agree": 2, "disagree": 0}, "on_each_pair's_order": {"agree": 1, "disagree": 0}, "mean_difference": 0.0, "mean_absolute_difference_as_percent_of_the_mean_size": 1.3, "mean_absolute_difference_in_changes_between_members_as_percent_of_their_mean_size": 4.3}, "rev-vdW-DF2 against r²SCAN+rVV10": {"on_each_member's_sign": {"agree": 2, "disagree": 0}, "on_each_pair's_order": {"agree": 1, "disagree": 0}, "mean_difference": -0.02, "mean_absolute_difference_as_percent_of_the_mean_size": 2.5, "mean_absolute_difference_in_changes_between_members_as_percent_of_their_mean_size": 4.3}, "HSE06 against r²SCAN+rVV10": {"on_each_member's_sign": {"agree": 2, "disagree": 0}, "on_each_pair's_order": {"agree": 1, "disagree": 0}, "mean_difference": 0.015, "mean_absolute_difference_as_percent_of_the_mean_size": 1.9, "mean_absolute_difference_in_changes_between_members_as_percent_of_their_mean_size": 6.4}}}, {"quantity": "the energy to take off H₂O(g), in eV", "methods_and_checks": ["r²SCAN+rVV10. Each value is one local removal from the lowest structure that a search found, with ligands from within 5 Å. What stays behind was only relaxed, so a value is an upper bound, and can jump by several eV between members with the atom that was within reach and how well its hole heals. All the methods share those structures, so their agreement doesn't make such a jump a trend in etching. None has been checked against a measurement. RPBE, rev-vdW-DF2 and HSE06 are single points on the r²SCAN+rVV10 structures and lattice, and of those only rev-vdW-DF2 has dispersion. The cell keeps the untreated lattice, so a modified layer can be strained. Energies have no zero-point, thermal or spin–orbit terms, and none is a barrier."], "members": [{"member": "F", "note": "Bonds cut: none. It had 2 of its 2 ligands already.", "r²SCAN+rVV10": 0.8, "RPBE": 0.38, "rev-vdW-DF2": 0.75, "HSE06": 0.62}, {"member": "Cl", "note": "Bonds cut: 1 Si–O and 1 Cl–H. It had 1 of its 2 ligands, and took 1 from other atoms.", "r²SCAN+rVV10": 1.15, "RPBE": 0.44, "rev-vdW-DF2": 1.03, "HSE06": 0.86}], "agreement": {"margin": 0.03, "all methods": {"on_each_member's_sign": {"agree": 2, "disagree": 0}, "on_each_pair's_order": {"agree": 1, "disagree": 0}}, "RPBE against r²SCAN+rVV10": {"on_each_member's_sign": {"agree": 2, "disagree": 0}, "on_each_pair's_order": {"agree": 1, "disagree": 0}, "mean_difference": -0.565, "mean_absolute_difference_as_percent_of_the_mean_size": 57.9, "mean_absolute_difference_in_changes_between_members_as_percent_of_their_mean_size": 82.9}, "rev-vdW-DF2 against r²SCAN+rVV10": {"on_each_member's_sign": {"agree": 2, "disagree": 0}, "on_each_pair's_order": {"agree": 1, "disagree": 0}, "mean_difference": -0.085, "mean_absolute_difference_as_percent_of_the_mean_size": 8.7, "mean_absolute_difference_in_changes_between_members_as_percent_of_their_mean_size": 20.0}, "HSE06 against r²SCAN+rVV10": {"on_each_member's_sign": {"agree": 2, "disagree": 0}, "on_each_pair's_order": {"agree": 1, "disagree": 0}, "mean_difference": -0.235, "mean_absolute_difference_as_percent_of_the_mean_size": 24.1, "mean_absolute_difference_in_changes_between_members_as_percent_of_their_mean_size": 31.4}}}]}